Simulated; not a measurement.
{"series": "Competing phases: perovskite ATiO₃ with 2 Sr for A and 2 Hf for Ti in 8 formula units, with its cations in a quasi-random order, stress-free", "what_changes": "A", "about": "These values are gathered from the members' own records, and the series may have further members that aren't given here. A pair of members is compared in the methods that have both. The methods disagree on it if two put it in opposite orders, each by more than any stated margin, and it's otherwise too close to tell if one is within that margin. Signs are counted likewise. A percentage is null where the mean size is within the margin. Agreement between methods doesn't show that they're right.", "quantities": [{"quantity": "its energy over the compounds into which it could split, in meV per formula unit", "methods_and_checks": ["DFT in VASP at 0 K, in small ordered cells, from structures that the learned potential PET-MAD proposed. Each functional has its own relaxations, but for HSE06, which is on the r²SCAN+rVV10 structures. For such cells it has no check against measurements. A doped cell is one arrangement in one shape of cell, either of which can decide the sign of a change."], "members": [{"member": "Ba", "note": "As the cell repeats, its added Sr and Hf atoms form endless rows of sites under 4 Å apart.", "r²SCAN+rVV10": 1.3, "PBEsol": 17.8, "LDA": 30.8, "HSE06": -7.2}, {"member": "Ca", "note": "As the cell repeats, its added Sr and Hf atoms form endless rows of sites under 4 Å apart. "}]}]}